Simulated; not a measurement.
{"series": "added HX (7.8 per nm², or 3/2 for each (1×1) cell of the unreconstructed face), on bare rutile TiO₂(110)", "what_changes": "the halogen X", "about": "These values are gathered from the members' own records, and the series may have further members that aren't given here. A pair of members is compared in the methods that have both. The methods disagree on it if two put it in opposite orders, each by more than any stated margin, and it's otherwise too close to tell if one is within that margin. Signs are counted likewise. A percentage is null where the mean size is within the margin. Agreement between methods doesn't show that they're right.", "quantities": [{"quantity": "the mean energy of HX(g) → HX(surface, split or whole), in eV", "methods_and_checks": ["r²SCAN+rVV10, on the lowest structures that a search on learned potentials and DFT's relaxations found. A mean or a change counts from the starting surface. RPBE, rev-vdW-DF2 and HSE06 are single points on the r²SCAN+rVV10 structures and lattice, and of those only rev-vdW-DF2 has dispersion. The cell keeps the untreated lattice, so a modified layer can be strained. Energies have no zero-point, thermal or spin–orbit terms, and none is a barrier. These values haven't been checked against measurements."], "members": [{"member": "F", "note": "Back bonds broken in the cell: 6. Added atoms that lie beneath a neighbour, other than H on N, O or a halogen: 0. Still whole: 0 of the 9 HF. Formed, and still on the surface: 3 H₃O⁺.", "r²SCAN+rVV10": -1.28, "RPBE": -0.63, "rev-vdW-DF2": -1.1, "HSE06": -0.99}, {"member": "Cl", "note": "Back bonds broken in the cell: 4. Added atoms that lie beneath a neighbour, other than H on N, O or a halogen: 0. Still whole: 2 of the 9 HCl. New bonds among the surface's own atoms: 2 Ti–O. Formed, and still on the surface: 2 H₂O (2 bonded to an atom of the surface).", "r²SCAN+rVV10": -0.91, "RPBE": -0.16, "rev-vdW-DF2": -0.78, "HSE06": -0.59}, {"member": "Br", "note": "Back bonds broken in the cell: 4. Added atoms that lie beneath a neighbour, other than H on N, O or a halogen: 0. Still whole: 2 of the 9 HBr. New bonds among the surface's own atoms: 2 Ti–O. Formed, and still on the surface: 2 H₂O (2 bonded to an atom of the surface).", "r²SCAN+rVV10": -0.88, "RPBE": -0.07, "rev-vdW-DF2": -0.74, "HSE06": -0.51}], "agreement": {"margin": 0.03, "all methods": {"on_each_member's_sign": {"agree": 3, "disagree": 0}, "on_each_pair's_order": {"agree": 2, "disagree": 0, "too_close_to_tell": 1}}, "RPBE against r²SCAN+rVV10": {"on_each_member's_sign": {"agree": 3, "disagree": 0}, "on_each_pair's_order": {"agree": 2, "disagree": 0, "too_close_to_tell": 1}, "mean_difference": 0.737, "mean_absolute_difference_as_percent_of_the_mean_size": 72.0, "mean_absolute_difference_in_changes_between_members_as_percent_of_their_mean_size": 40.0}, "rev-vdW-DF2 against r²SCAN+rVV10": {"on_each_member's_sign": {"agree": 3, "disagree": 0}, "on_each_pair's_order": {"agree": 2, "disagree": 0, "too_close_to_tell": 1}, "mean_difference": 0.15, "mean_absolute_difference_as_percent_of_the_mean_size": 14.7, "mean_absolute_difference_in_changes_between_members_as_percent_of_their_mean_size": 12.5}, "HSE06 against r²SCAN+rVV10": {"on_each_member's_sign": {"agree": 3, "disagree": 0}, "on_each_pair's_order": {"agree": 2, "disagree": 0, "too_close_to_tell": 1}, "mean_difference": 0.327, "mean_absolute_difference_as_percent_of_the_mean_size": 31.9, "mean_absolute_difference_in_changes_between_members_as_percent_of_their_mean_size": 20.0}}}, {"quantity": "the rise of the vacuum level over the slab's inside, in eV", "methods_and_checks": ["r²SCAN+rVV10, on the lowest structures that a search on learned potentials and DFT's relaxations found. A mean or a change counts from the starting surface. RPBE, rev-vdW-DF2 and HSE06 are single points on the r²SCAN+rVV10 structures and lattice, and of those only rev-vdW-DF2 has dispersion. The cell keeps the untreated lattice, so a modified layer can be strained. Energies have no zero-point, thermal or spin–orbit terms, and none is a barrier. These values haven't been checked against measurements. A rebuilt layer's shift of levels depends on the structure that its search ended in, which all the methods share. In 76 such layers a second search moved it by a mean 22% (0.24 eV) in r²SCAN+rVV10, and by up to 2 eV, with a change of sign. It moved 78 plain overlayers' shifts by a mean 4%, and seven of those by 0.05 to 0.5 eV."], "members": [{"member": "F", "r²SCAN+rVV10": -0.02, "RPBE": -0.01, "rev-vdW-DF2": -0.04, "HSE06": 0.02}, {"member": "Cl", "r²SCAN+rVV10": 1.32, "RPBE": 1.37, "rev-vdW-DF2": 1.19, "HSE06": 1.41}, {"member": "Br", "r²SCAN+rVV10": 1.39, "RPBE": 1.38, "rev-vdW-DF2": 1.19, "HSE06": 1.52}], "agreement": {"margin": 0.03, "all methods": {"on_each_member's_sign": {"agree": 2, "disagree": 0, "too_close_to_tell": 1}, "on_each_pair's_order": {"agree": 2, "disagree": 0, "too_close_to_tell": 1}}, "RPBE against r²SCAN+rVV10": {"on_each_member's_sign": {"agree": 2, "disagree": 0, "too_close_to_tell": 1}, "on_each_pair's_order": {"agree": 2, "disagree": 0, "too_close_to_tell": 1}, "mean_difference": 0.0167, "mean_absolute_difference_as_percent_of_the_mean_size": 2.6, "mean_absolute_difference_in_changes_between_members_as_percent_of_their_mean_size": 4.3}, "rev-vdW-DF2 against r²SCAN+rVV10": {"on_each_member's_sign": {"agree": 2, "disagree": 0, "too_close_to_tell": 1}, "on_each_pair's_order": {"agree": 2, "disagree": 0, "too_close_to_tell": 1}, "mean_difference": -0.117, "mean_absolute_difference_as_percent_of_the_mean_size": 12.8, "mean_absolute_difference_in_changes_between_members_as_percent_of_their_mean_size": 12.8}, "HSE06 against r²SCAN+rVV10": {"on_each_member's_sign": {"agree": 2, "disagree": 0, "too_close_to_tell": 1}, "on_each_pair's_order": {"agree": 3, "disagree": 0}, "mean_difference": 0.0867, "mean_absolute_difference_as_percent_of_the_mean_size": 9.5, "mean_absolute_difference_in_changes_between_members_as_percent_of_their_mean_size": 6.4}}}, {"quantity": "the energy to take off TiX₄(g), in eV", "methods_and_checks": ["r²SCAN+rVV10. Each value is one local removal from the lowest structure that a search found, with ligands from within 5 Å. What stays behind was only relaxed, so a value is an upper bound, and can jump by several eV between members with the atom that was within reach and how well its hole heals. All the methods share those structures, so their agreement doesn't make such a jump a trend in etching. None has been checked against a measurement. RPBE, rev-vdW-DF2 and HSE06 are single points on the r²SCAN+rVV10 structures and lattice, and of those only rev-vdW-DF2 has dispersion. The cell keeps the untreated lattice, so a modified layer can be strained. Energies have no zero-point, thermal or spin–orbit terms, and none is a barrier."], "members": [{"member": "F", "note": "Bonds cut: 6 Ti–O and 4 Ti–F. It had none of its 4 ligands, and took 4 from other atoms.", "r²SCAN+rVV10": 2.2, "RPBE": -0.5, "rev-vdW-DF2": 1.62, "HSE06": 1.16}, {"member": "Cl", "note": "Bonds cut: 3 Ti–Cl, 5 Ti–O and 2 Cl–H. It had 1 of its 4 ligands, but by the net change it left 1 of those behind, and took 4 from other atoms.", "r²SCAN+rVV10": 1.53, "RPBE": -1.68, "rev-vdW-DF2": 1.13, "HSE06": 0.12}, {"member": "Br", "note": "Bonds cut: 6 Ti–O, 2 Br–H and 3 Ti–Br. It had none of its 4 ligands, and took 4 from other atoms. With the rest in its lowest known form it would be 2.25 eV in r²SCAN+rVV10.", "r²SCAN+rVV10": 2.53, "RPBE": -1.81, "rev-vdW-DF2": 1.86, "HSE06": 0.64}], "agreement": {"margin": 0.03, "all methods": {"on_each_member's_sign": {"agree": 0, "disagree": 3}, "on_each_pair's_order": {"agree": 1, "disagree": 2}}, "RPBE against r²SCAN+rVV10": {"on_each_member's_sign": {"agree": 0, "disagree": 3}, "on_each_pair's_order": {"agree": 1, "disagree": 2}, "mean_difference": -3.42, "mean_absolute_difference_as_percent_of_the_mean_size": 163.7, "mean_absolute_difference_in_changes_between_members_as_percent_of_their_mean_size": 164.0}, "rev-vdW-DF2 against r²SCAN+rVV10": {"on_each_member's_sign": {"agree": 3, "disagree": 0}, "on_each_pair's_order": {"agree": 3, "disagree": 0}, "mean_difference": -0.55, "mean_absolute_difference_as_percent_of_the_mean_size": 26.4, "mean_absolute_difference_in_changes_between_members_as_percent_of_their_mean_size": 27.0}, "HSE06 against r²SCAN+rVV10": {"on_each_member's_sign": {"agree": 3, "disagree": 0}, "on_each_pair's_order": {"agree": 2, "disagree": 1}, "mean_difference": -1.45, "mean_absolute_difference_as_percent_of_the_mean_size": 69.3, "mean_absolute_difference_in_changes_between_members_as_percent_of_their_mean_size": 85.0}}}, {"quantity": "the energy to take off H₂O(g), in eV", "methods_and_checks": ["r²SCAN+rVV10. Each value is one local removal from the lowest structure that a search found, with ligands from within 5 Å. What stays behind was only relaxed, so a value is an upper bound, and can jump by several eV between members with the atom that was within reach and how well its hole heals. All the methods share those structures, so their agreement doesn't make such a jump a trend in etching. None has been checked against a measurement. RPBE, rev-vdW-DF2 and HSE06 are single points on the r²SCAN+rVV10 structures and lattice, and of those only rev-vdW-DF2 has dispersion. The cell keeps the untreated lattice, so a modified layer can be strained. Energies have no zero-point, thermal or spin–orbit terms, and none is a barrier."], "members": [{"member": "F", "note": "Bonds cut: 1 O–H. It had 2 of its 2 ligands already.", "r²SCAN+rVV10": 0.85, "RPBE": 0.26, "rev-vdW-DF2": 0.77, "HSE06": 0.58}, {"member": "Cl", "note": "Bonds cut: 2 Ti–O and 1 O–H. It had 1 of its 2 ligands, and took 1 from other atoms.", "r²SCAN+rVV10": 0.84, "RPBE": 0.33, "rev-vdW-DF2": 0.74, "HSE06": 0.58}, {"member": "Br", "note": "Bonds cut: 2 Ti–O and 1 O–H. It had 1 of its 2 ligands, and took 1 from other atoms.", "r²SCAN+rVV10": 0.78, "RPBE": 0.29, "rev-vdW-DF2": 0.7, "HSE06": 0.5}], "agreement": {"margin": 0.03, "all methods": {"on_each_member's_sign": {"agree": 3, "disagree": 0}, "on_each_pair's_order": {"agree": 1, "disagree": 0, "too_close_to_tell": 2}}, "RPBE against r²SCAN+rVV10": {"on_each_member's_sign": {"agree": 3, "disagree": 0}, "on_each_pair's_order": {"agree": 1, "disagree": 0, "too_close_to_tell": 2}, "mean_difference": -0.53, "mean_absolute_difference_as_percent_of_the_mean_size": 64.4, "mean_absolute_difference_in_changes_between_members_as_percent_of_their_mean_size": 142.9}, "rev-vdW-DF2 against r²SCAN+rVV10": {"on_each_member's_sign": {"agree": 3, "disagree": 0}, "on_each_pair's_order": {"agree": 2, "disagree": 0, "too_close_to_tell": 1}, "mean_difference": -0.0867, "mean_absolute_difference_as_percent_of_the_mean_size": 10.5, "mean_absolute_difference_in_changes_between_members_as_percent_of_their_mean_size": 28.6}, "HSE06 against r²SCAN+rVV10": {"on_each_member's_sign": {"agree": 3, "disagree": 0}, "on_each_pair's_order": {"agree": 2, "disagree": 0, "too_close_to_tell": 1}, "mean_difference": -0.27, "mean_absolute_difference_as_percent_of_the_mean_size": 32.8, "mean_absolute_difference_in_changes_between_members_as_percent_of_their_mean_size": 28.6}}}]}